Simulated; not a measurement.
{"material": "Im-3m Nb(110) on Pnnm FeAs₂(101)", "family": "metals on semiconductors and insulators", "design": {"substrate": "FeAs2", "film": "Nb", "fit": 1}, "method": "One abrupt interface between two stoichiometric slabs in vacuum, at 0 K, with the film strained to the substrate. Indices are on the axes of each space group's standard setting. Each crystal was relaxed beforehand in r²SCAN+rVV10 in VASP. The learned potential PET-MAD ranked its faces and endings, and with D3 chose the arrangement, and but for magnetic metals and some other magnets set the film's thinning and inner displacements and each slab's far face, which DFT holds as they are. r²SCAN+rVV10 in our DFT code (PAW, 480 eV, dipole correction) relaxed up to 6 Å on each side of the interface, and the same atoms of each slab alone, for up to three pairs of endings. The values are those of the pair with the highest work of separation less the cost of its two cuts, which is the potential's less what the bare slabs gain in DFT. Band edges are those of the unstrained bulk crystals in HSE06, plus any spin–orbit shift from r²SCAN in VASP, lined up by the atoms' potentials in each slab's middle, and followed to the interface along any field there.", "check_against_measurements": {"summary": "The barriers were compared with published measurements on 249 pairs, whatever face was measured and with a pair's two barriers related by its measured gap, and were 0.45 eV off for electrons and 0.53 for holes (root mean square), with the largest misses on wide gaps. Their differences between two substrates under one metal beat predicting none, though for electrons only narrowly without the gaps of over 5 eV, but those between two metals on one substrate didn't: they were 0.44 eV off against 0.38, though 70% of those measured at 0.2 eV or more had the right sign. The works were compared with those of 62 pairs, mostly from liquid drops on ceramics or glass and then raised by 28% (the median by which the solid metals' calculated surface energies exceed their liquids' measured surface tensions), and were 0.76 J/m² too high on average, most of all on nitrides, SiC and diamond, and their differences were worse than predicting none (1.04 against 0.54 J/m²). The dipole is unchecked. Where two metals' barriers were calculated to differ by 0.65 eV or more, the measured difference was typically a third of that, so a ranking of metals is the calculation's, and may not hold in real contacts. The 25 electron barriers that were calculated at 0.6 eV or less, with 1.5 eV or more for holes, were 0.5 eV too low on average. About a fifth of the library was added after this comparison: most of its magnets, ordered alloys and semimetals, every crystal of over 24 atoms, and those with Pr, Nd or a noble gas. Eleven electron barriers with those metals, seven of them Cr's, were then 0.77 eV off, or 0.43 without Cr on BN, which was 2.2 eV too low. Three more were stopped unfinished.", "properties": {"electron barrier": {"bar": "missed, with an error in a change of substrate of 0.63 eV, against a bar of 0.40 and 1.31 for predicting no change", "least_change_taken_as_resolved": "0.65 eV"}, "hole barrier": {"bar": "missed, with an error in a change of substrate of 0.80 eV, against a bar of 0.40 and 1.71 for predicting no change", "least_change_taken_as_resolved": "0.8 eV"}}, "failed": {"a barrier's change between two metals on one substrate": "an error of 0.44 eV, against a bar of 0.40 and 0.38 for predicting no change", "work of separation": "an error in a change of 1.04 J/m², against a bar of 0.45 and 0.54 for predicting no change"}}, "known_limit": "Against measurements of liquid metals on crystals with a gap, this method's works of separation did worse than predicting no change. They are those of ideal, clean faces, and can be many times the measured ones, above all on diamond, SiC and nitrides.", "warnings": ["FeAs₂ is taken to have no magnetic order, and so has no spin here, whether or not r²SCAN would give it a moment.", "Nothing tests how far the two crystals would react in time, or whether this interface could be grown. Other faces, endings or oxygen contents can give very different values."], "caution": "Some of these results are doubtful; see the notes after them.", "substrate": {"formula": "FeAs2", "space_group": "Pnnm", "lattice_lengths_A": [5.241, 5.952, 2.864], "face": "(101)", "cells_in_the_ending": 1, "outer_planes_before_relaxing": "As₂, Fe₂ at 0.4 Å, As₂ at 0.9 Å, As₂ at 2.5 Å", "on_the_relaxed_bare_face": "each element's outermost atom lies at a depth of 0.0 Å for As and 0.5 Å for Fe", "hse06_gap_eV": 1.32, "r2scan_rvv10_gap_without_spin_orbit_coupling_eV": 0.52, "spin_orbit_coupling_included": true, "bare_ionisation_energy_eV": 5.39, "bare_electron_affinity_eV": 4.07}, "film": {"formula": "Nb", "space_group": "Im-3m", "lattice_lengths_A": [3.294, 3.294, 3.294], "face": "(110)", "cells_in_the_ending": 1, "outer_planes_before_relaxing": "Nb, Nb at 2.3 Å", "note": "The lattice lengths are the unstrained crystal's, and the bare levels the strained film's.", "bare_work_function_eV": 4.66}, "fit": "9 cells of Nb(110) on 2 of FeAs₂(101), with [1-1-1] along [1-1-1], in 71.1 Å² and 153 atoms; the film is strained by +4.5% and −1.5% in the plane and −2.1% along its normal", "values": {"electron_barrier_eV": 0.65, "hole_barrier_eV": 0.67, "work_of_separation_J_per_m2": 3.98, "shortest_distance_across_A": 2.49, "interface_dipole_eV": -0.06}, "standard_errors": {}, "definitions": {"electron_barrier_eV": "The substrate's conduction edge less the Fermi level.", "hole_barrier_eV": "The Fermi level less the substrate's valence edge.", "work_of_separation_J_per_m2": "The energy to part the interface into two relaxed slabs, with the film still strained.", "shortest_distance_across_A": "The shortest distance between an atom of the substrate and one of the film.", "interface_dipole_eV": "How far joining raises the film's levels against the substrate's, from where a common vacuum level puts them."}, "search": ["the learned potential PET-MAD, with D3's dispersion, relaxed 32 placings, and has a work of separation of 4.06 J/m² for this one", "FeAs₂ ends, before relaxing and in one cell of its face, in As₂, Fe₂ at 0.4 Å, As₂ at 0.9 Å, As₂ at 2.5 Å"], "other_endings": [], "bonding": "shortest distance across 2.49 Å (Nb–As, the film's atom first); contacts within 1.17 times their covalent radii and 0.7 Å of both atoms' shortest: Nb–As 26.7 per nm² at 2.49–3.24 Å, Nb–Fe 14.1 per nm² at 2.50–3.24 Å", "structure": {"cell_A": [[5.952, 5.972, 0.0], [-5.952, 5.972, 0.0], [0.0, 0.0, 46.08]], "symbols": "As As Fe Fe As As As As Fe Fe As As As As Fe Fe As As As As Fe Fe As As As As Fe Fe As As As As Fe Fe As As As As Fe Fe As As As As Fe Fe As As As As Fe Fe As As As As Fe Fe As As As As Fe Fe As As As As Fe Fe As As As As Fe Fe As As As As Fe Fe As As As As Fe Fe As As As As Fe Fe As As As As Fe Fe As As As As Fe Fe As As Nb Nb Nb Nb Nb Nb Nb Nb Nb Nb Nb Nb Nb Nb Nb Nb Nb Nb Nb Nb Nb Nb Nb Nb Nb Nb Nb Nb Nb Nb Nb Nb Nb Nb Nb Nb Nb Nb Nb Nb Nb Nb Nb Nb Nb", "substrate_atoms": 108, "positions_from_the_learned_potential_A": [[2.11, 4.21, 7.13], [0.87, 1.22, 7.14], [0.06, 5.09, 7.56], [-3.03, 8.07, 7.56], [3.81, 5.94, 7.71], [-0.83, 8.93, 7.71], [2.16, 2.83, 9.58], [0.82, 5.81, 9.58], [-0.01, 3.64, 10.01], [-2.96, 6.62, 10.01], [3.81, 4.5, 10.42], [-0.83, 7.48, 10.41], [-3.79, 7.42, 12.05], [0.82, 4.43, 12.05], [-0.0, 2.27, 12.5], [2.98, 5.25, 12.5], [-2.16, 9.06, 12.95], [-0.82, 6.07, 12.95], [-3.79, 6.04, 14.57], [0.82, 3.06, 14.57], [-0.0, 0.89, 15.01], [2.98, 3.88, 15.01], [-2.16, 7.69, 15.46], [-0.82, 10.67, 15.46], [2.16, 4.67, 17.08], [0.82, 1.68, 17.08], [-0.0, 5.49, 17.53], [-2.98, 8.48, 17.53], [-2.16, 6.31, 17.98], [-0.82, 9.3, 17.98], [2.16, 3.3, 19.59], [-5.13, 6.28, 19.59], [0.0, 4.12, 20.04], [-2.98, 7.11, 20.04], [3.79, 4.94, 20.49], [-0.82, 7.93, 20.49], [-3.79, 7.9, 22.1], [0.82, 4.91, 22.1], [-0.0, 2.75, 22.55], [2.98, 5.73, 22.55], [-2.16, 9.54, 23.0], [-0.82, 6.55, 23.0], [-3.79, 6.52, 24.57], [0.81, 3.56, 24.6], [0.02, 1.38, 25.02], [2.95, 4.39, 25.1], [-2.14, 8.19, 25.39], [5.13, 5.18, 25.45], [2.07, 5.02, 27.41], [0.86, 2.05, 27.06], [0.03, 11.85, 27.52], [-2.98, 8.87, 27.45], [-2.19, 6.8, 27.77], [-0.91, 9.8, 27.99], [-3.84, 4.21, 7.13], [0.87, 7.19, 7.14], [0.06, 11.06, 7.56], [2.92, 8.07, 7.56], [-2.14, 5.94, 7.71], [-0.83, 2.96, 7.71], [2.16, 8.8, 9.58], [-5.13, 5.81, 9.58], [-0.01, 9.61, 10.01], [2.99, 6.62, 10.01], [-2.15, 4.5, 10.42], [-0.83, 1.51, 10.41], [2.16, 7.42, 12.05], [0.82, 10.4, 12.05], [0.0, 8.24, 12.5], [-2.98, 5.25, 12.5], [-2.16, 3.09, 12.95], [5.13, 6.07, 12.95], [2.16, 6.04, 14.57], [0.82, 9.03, 14.57], [0.0, 6.86, 15.01], [-2.98, 3.88, 15.01], [3.79, 7.69, 15.46], [-0.82, 4.7, 15.46], [-3.79, 4.67, 17.08], [0.82, 7.66, 17.08], [-0.0, 11.46, 17.53], [2.98, 8.48, 17.53], [3.79, 6.31, 17.98], [-0.82, 3.33, 17.98], [2.16, 9.27, 19.59], [0.82, 6.28, 19.59], [0.0, 10.09, 20.04], [2.98, 7.11, 20.04], [-2.16, 4.94, 20.49], [-0.82, 1.95, 20.49], [2.16, 7.9, 22.1], [0.82, 10.88, 22.1], [0.0, 8.72, 22.55], [-2.98, 5.73, 22.55], [-2.16, 3.57, 23.0], [5.13, 6.55, 23.0], [2.16, 6.52, 24.63], [0.82, 9.51, 24.61], [0.02, 7.37, 25.09], [-2.98, 4.37, 25.06], [-2.16, 2.2, 25.46], [-0.82, 5.2, 25.51], [-3.81, 5.02, 27.23], [0.88, 7.99, 27.32], [-0.08, 5.92, 27.67], [3.01, 8.86, 27.56], [3.96, 6.79, 27.97], [-0.78, 3.68, 27.92], [2.77, 3.33, 38.95], [-2.86, 7.64, 36.76], [2.76, 3.33, 34.45], [-2.87, 7.63, 32.13], [2.79, 3.5, 29.85], [-0.54, 7.97, 38.95], [-0.21, 6.32, 36.76], [-0.54, 7.98, 34.45], [-0.21, 6.36, 32.19], [-0.63, 7.92, 29.83], [0.78, 1.33, 38.95], [-4.84, 5.65, 36.76], [0.78, 1.34, 34.45], [-4.84, 5.66, 32.11], [0.83, 1.42, 29.73], [-2.52, 5.98, 38.95], [-2.19, 4.33, 36.76], [-2.53, 5.99, 34.45], [-2.22, 4.31, 32.23], [-2.51, 5.74, 30.0], [0.12, 4.65, 38.95], [0.45, 3.0, 36.76], [0.12, 4.66, 34.45], [0.49, 2.98, 32.18], [0.2, 4.68, 30.06], [4.75, 5.32, 38.95], [-0.87, 9.63, 36.76], [4.75, 5.32, 34.45], [-0.86, 9.61, 32.18], [4.8, 5.45, 30.07], [1.44, 9.96, 38.95], [1.77, 8.31, 36.76], [1.44, 9.97, 34.45], [1.73, 8.32, 32.12], [1.36, 9.95, 29.67], [-1.86, 2.66, 38.95], [4.42, 6.98, 36.76], [-1.87, 2.67, 34.45], [4.41, 7.0, 32.24], [-1.91, 2.64, 30.04], [2.11, 6.64, 38.95], [2.44, 4.99, 36.76], [2.1, 6.65, 34.45], [2.45, 5.02, 32.17], [2.0, 6.74, 29.7]], "relaxed_positions_A": [[2.11, 4.21, 7.13], [0.87, 1.22, 7.14], [0.06, 5.09, 7.56], [-3.03, 8.07, 7.56], [3.81, 5.94, 7.71], [-0.83, 8.93, 7.71], [2.16, 2.83, 9.58], [0.82, 5.81, 9.58], [-0.01, 3.64, 10.01], [-2.96, 6.62, 10.01], [3.81, 4.5, 10.42], [-0.83, 7.48, 10.41], [-3.79, 7.42, 12.05], [0.82, 4.43, 12.05], [0.0, 2.27, 12.5], [2.98, 5.25, 12.5], [-2.16, 9.06, 12.95], [-0.82, 6.07, 12.95], [-3.79, 6.04, 14.57], [0.82, 3.06, 14.57], [0.0, 0.89, 15.01], [2.98, 3.88, 15.01], [-2.16, 7.69, 15.46], [-0.82, 10.67, 15.46], [2.16, 4.67, 17.08], [0.82, 1.68, 17.08], [0.0, 5.49, 17.53], [-2.98, 8.48, 17.53], [-2.16, 6.31, 17.98], [-0.82, 9.3, 17.98], [2.16, 3.3, 19.59], [-5.13, 6.28, 19.59], [0.0, 4.12, 20.04], [-2.98, 7.11, 20.04], [3.79, 4.94, 20.49], [-0.82, 7.93, 20.49], [-3.79, 7.9, 22.1], [0.82, 4.91, 22.1], [0.0, 2.75, 22.55], [2.98, 5.73, 22.55], [-2.16, 9.54, 23.0], [-0.82, 6.55, 23.0], [-3.79, 6.52, 24.59], [0.81, 3.55, 24.61], [0.01, 1.37, 25.04], [2.96, 4.39, 25.09], [-2.15, 8.19, 25.41], [5.14, 5.18, 25.46], [2.05, 5.02, 27.4], [0.85, 2.04, 27.08], [0.02, 11.85, 27.52], [-3.01, 8.88, 27.46], [-2.18, 6.83, 27.83], [-0.94, 9.8, 28.04], [-3.84, 4.21, 7.13], [0.87, 7.19, 7.14], [0.06, 11.06, 7.56], [2.92, 8.07, 7.56], [-2.14, 5.94, 7.71], [-0.83, 2.96, 7.71], [2.16, 8.8, 9.58], [-5.13, 5.81, 9.58], [-0.01, 9.61, 10.01], [2.99, 6.62, 10.01], [-2.15, 4.5, 10.42], [-0.83, 1.51, 10.41], [2.16, 7.42, 12.05], [0.82, 10.4, 12.05], [0.0, 8.24, 12.5], [-2.98, 5.25, 12.5], [-2.16, 3.09, 12.95], [5.13, 6.07, 12.95], [2.16, 6.04, 14.57], [0.82, 9.03, 14.57], [0.0, 6.86, 15.01], [-2.98, 3.88, 15.01], [3.79, 7.69, 15.46], [-0.82, 4.7, 15.46], [-3.79, 4.67, 17.08], [0.82, 7.66, 17.08], [0.0, 11.46, 17.53], [2.98, 8.48, 17.53], [3.79, 6.31, 17.98], [-0.82, 3.33, 17.98], [2.16, 9.27, 19.59], [0.82, 6.28, 19.59], [0.0, 10.09, 20.04], [2.98, 7.11, 20.04], [-2.16, 4.94, 20.49], [-0.82, 1.95, 20.49], [2.16, 7.9, 22.1], [0.82, 10.88, 22.1], [0.0, 8.72, 22.55], [-2.98, 5.73, 22.55], [-2.16, 3.57, 23.0], [5.13, 6.55, 23.0], [2.15, 6.52, 24.64], [0.82, 9.5, 24.62], [0.01, 7.36, 25.08], [-2.98, 4.37, 25.08], [-2.18, 2.19, 25.47], [-0.82, 5.21, 25.51], [-3.83, 5.02, 27.24], [0.87, 7.99, 27.35], [-0.07, 5.93, 27.71], [2.99, 8.87, 27.59], [3.94, 6.79, 28.0], [-0.81, 3.69, 27.92], [2.79, 3.32, 38.98], [-2.83, 7.64, 36.79], [2.79, 3.33, 34.48], [-2.84, 7.63, 32.21], [2.8, 3.49, 29.88], [-0.51, 7.97, 38.98], [-0.18, 6.31, 36.79], [-0.52, 7.97, 34.48], [-0.17, 6.34, 32.24], [-0.59, 7.93, 29.88], [0.81, 1.33, 38.98], [-4.81, 5.65, 36.79], [0.81, 1.34, 34.48], [-4.81, 5.67, 32.17], [0.85, 1.46, 29.79], [-2.5, 5.98, 38.98], [-2.17, 4.32, 36.79], [-2.5, 5.98, 34.48], [-2.18, 4.33, 32.26], [-2.48, 5.77, 30.06], [0.15, 4.65, 38.98], [0.48, 3.0, 36.79], [0.15, 4.66, 34.48], [0.5, 2.99, 32.25], [0.21, 4.68, 30.05], [4.78, 5.31, 38.98], [-0.84, 9.63, 36.79], [4.78, 5.32, 34.48], [-0.84, 9.62, 32.25], [4.82, 5.46, 30.1], [1.47, 9.96, 38.98], [1.8, 8.3, 36.79], [1.47, 9.97, 34.48], [1.76, 8.33, 32.2], [1.38, 9.95, 29.76], [-1.83, 2.66, 38.98], [4.45, 6.98, 36.79], [-1.84, 2.67, 34.48], [4.43, 7.0, 32.3], [-1.88, 2.63, 30.05], [2.13, 6.64, 38.98], [2.46, 4.99, 36.79], [2.13, 6.65, 34.48], [2.48, 5.01, 32.23], [2.02, 6.75, 29.77]], "largest_force_eV_per_A": 0.035}, "notes_on_the_results": {"warnings": ["The slab of FeAs₂ carries a field, by which its levels are put 0.21 eV lower at the interface than in its middle. The values are less sure for that.", "Alone, the slab of FeAs₂ has states deep in its gap, as a face that isn't fully reconstructed does. Its bare levels, the dipole and the work may therefore be far from a real surface's, and so may the line-up where the crystals hardly bond."]}, "run_times": ["structure search with the learned potential PET-MAD and D3 (153 atoms): 205 s on 16 vCPUs (Intel Xeon).", "r²SCAN+rVV10 potentials and edges of a bulk crystal in our DFT code (6 atoms): 11 s on 16 vCPUs (AMD EPYC).", "HSE06 band edges of a bulk crystal in our DFT code (6 atoms): 8 s on 16 vCPUs (AMD EPYC).", "r²SCAN+rVV10 relaxation of a slab in our DFT code, 3 runs (45 to 153 atoms): 53 to 344 s each on 16 vCPUs (AMD EPYC, Intel Xeon).", "r²SCAN+rVV10 single point of a slab in our DFT code, 3 runs (45 to 153 atoms): 27 to 664 s each on 16 vCPUs (AMD EPYC, Intel Xeon)."]}